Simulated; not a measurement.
{"formula": "K2RhTe3O12", "space_group": "R-3m", "property": "Bader charges", "method": {"name": "r²SCAN, with Bader's analysis of the density", "program": "our DFT code", "known_error": "In our tests on over 100 crystals, our DFT code's and VASP's mean charges of an element differed by 0.01 e in the median, and by about 0.3 e at most, in perchlorates, where our DFT code's match a calculation with all the electrons."}, "notes": ["Sites are numbered by element in the order of the structure's list, and are given only where an element's atoms differ by 0.05 e or more.", "A Bader charge is not an oxidation state: in a salt it's usually smaller, and in an alloy it also counts how the atoms share the space.", "Our own script averages the atoms' charges, and gives any maximum of the density on a bond between two like atoms of a non-metal or metalloid to those atoms.", "The values leave out spin–orbit coupling.", "The remaining notes are on the crystal's structure and ground state.", "The magnetic orders were compared without spin–orbit coupling, which is strong on Rh, and can change which is lowest.", "r²SCAN can choose the wrong magnetic order, or give one to a crystal that really has none."], "caution": "The crystal's structure or ground state is in some doubt; see the notes after the results.", "structure": {"cell": {"a": 7.205, "c": 17.073}, "sites": [["K", "6c", 0, 0, 0.3705], ["Rh", "3a", 0, 0, 0], ["Te", "9d", 0.5, 0, 0.5], ["O", "18h", 0.1314, 0.8686, 0.1904], ["O", "18h", 0.1362, 0.8638, 0.9415]], "relaxed_in": "r²SCAN", "starting_structure": "a guess, made by putting other elements into another crystal's structure, and relaxing or resizing it with learned potentials"}, "values": {"mean_charges_e": {"K": 0.92, "Rh": 1.76, "Te": 3.46, "O": -1.16}, "charges_of_unlike_sites_e": {"O1": -1.25, "O2": -1.08}, "mean_basin_volumes_Å3": {"K": 22.3, "Rh": 10.8, "Te": 8.5, "O": 14.5}}, "ground_state": {"method": "r²SCAN", "program": "our DFT code", "energy_above_hull_meV_per_atom": 0, "magnetic_order": "antiferromagnetic"}, "notes_on_the_results": {"notes": ["The remaining notes are on the crystal's structure and ground state.", "A distortion to a lower symmetry strains the crystal by up to 0.3% and shifts atoms by up to 0.10 Å, which is averaged out in the structure that is given.", "The ground state's band edges weren't searched for again with spin–orbit coupling, so its gap with that may be too wide.", "Without a U, the gap in r²SCAN of a compound with moments on an open d shell can be several times too narrow."]}, "run_times": {"this_property": ["Our DFT code, r²SCAN single point with Bader charges (36 atoms, 75 k-points, spin-polarised): 51 s on 16 vCPUs (AMD EPYC)."]}}